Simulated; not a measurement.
{"material": "Pbam Ti₉Se₂(010) on P-3m1 La₂O₃(0001)", "family": "metals on semiconductors and insulators", "design": {"substrate": "La2O3", "film": "Ti9Se2", "fit": 1}, "method": "One abrupt interface between two stoichiometric slabs in vacuum, at 0 K, with the film strained to the substrate. Indices are on the axes of each space group's standard setting. Each crystal was relaxed beforehand in r²SCAN+rVV10 in VASP. The learned potential PET-MAD ranked its faces and endings, and with D3 chose the arrangement, and but for magnetic metals and some other magnets set the film's thinning and inner displacements and each slab's far face, which DFT holds as they are. r²SCAN+rVV10 in our DFT code (PAW, 480 eV, dipole correction) relaxed up to 6 Å on each side of the interface, and the same atoms of each slab alone, for up to three pairs of endings. The values are those of the pair with the highest work of separation less the cost of its two cuts, which is the potential's less what the bare slabs gain in DFT. Band edges are those of the unstrained bulk crystals in HSE06, plus any spin–orbit shift from r²SCAN in VASP, lined up by the atoms' potentials in each slab's middle, and followed to the interface along any field there.", "check_against_measurements": {"summary": "The barriers were compared with published measurements on 249 pairs, whatever face was measured and with a pair's two barriers related by its measured gap, and were 0.45 eV off for electrons and 0.53 for holes (root mean square), with the largest misses on wide gaps. Their differences between two substrates under one metal beat predicting none, though for electrons only narrowly without the gaps of over 5 eV, but those between two metals on one substrate didn't: they were 0.44 eV off against 0.38, though 70% of those measured at 0.2 eV or more had the right sign. The works were compared with those of 62 pairs, mostly from liquid drops on ceramics or glass and then raised by 28% (the median by which the solid metals' calculated surface energies exceed their liquids' measured surface tensions), and were 0.76 J/m² too high on average, most of all on nitrides, SiC and diamond, and their differences were worse than predicting none (1.04 against 0.54 J/m²). The dipole is unchecked. Where two metals' barriers were calculated to differ by 0.65 eV or more, the measured difference was typically a third of that, so a ranking of metals is the calculation's, and may not hold in real contacts. The 25 electron barriers that were calculated at 0.6 eV or less, with 1.5 eV or more for holes, were 0.5 eV too low on average. About a fifth of the library was added after this comparison: most of its magnets, ordered alloys and semimetals, every crystal of over 24 atoms, and those with Pr, Nd or a noble gas. Eleven electron barriers with those metals, seven of them Cr's, were then 0.77 eV off, or 0.43 without Cr on BN, which was 2.2 eV too low. Three more were stopped unfinished.", "properties": {"electron barrier": {"bar": "missed, with an error in a change of substrate of 0.63 eV, against a bar of 0.40 and 1.31 for predicting no change", "least_change_taken_as_resolved": "0.65 eV"}, "hole barrier": {"bar": "missed, with an error in a change of substrate of 0.80 eV, against a bar of 0.40 and 1.71 for predicting no change", "least_change_taken_as_resolved": "0.8 eV"}}, "failed": {"a barrier's change between two metals on one substrate": "an error of 0.44 eV, against a bar of 0.40 and 0.38 for predicting no change", "work of separation": "an error in a change of 1.04 J/m², against a bar of 0.45 and 0.54 for predicting no change"}}, "known_limit": "Against measurements of liquid metals on crystals with a gap, this method's works of separation did worse than predicting no change. They are those of ideal, clean faces, and can be many times the measured ones, above all on diamond, SiC and nitrides.", "warnings": ["Nothing tests how far the two crystals would react in time, or whether this interface could be grown. Other faces, endings or oxygen contents can give very different values."], "caution": "Some of these results are doubtful; see the notes after them.", "substrate": {"formula": "La2O3", "space_group": "P-3m1", "lattice_lengths_A": [3.924, 3.924, 6.077], "face": "(0001)", "cells_in_the_ending": 1, "outer_planes_before_relaxing": "O, La at 0.7 Å, O at 2.1 Å", "on_the_relaxed_bare_face": "each element's outermost atom lies at a depth of 0.0 Å for O and 0.6 Å for La", "hse06_gap_eV": 5.27, "r2scan_rvv10_gap_without_spin_orbit_coupling_eV": 4.18, "spin_orbit_coupling_included": true, "bare_ionisation_energy_eV": 6.37, "bare_electron_affinity_eV": 1.09}, "film": {"formula": "Ti9Se2", "space_group": "Pbam", "lattice_lengths_A": [6.796, 15.381, 3.469], "face": "(010)", "cells_in_the_ending": 1, "outer_planes_before_relaxing": "TiSe, Ti at 1.1 Å, Ti at 2.0 Å, Ti at 2.4 Å", "on_the_relaxed_bare_face": "each element's outermost atom lies at a depth of 0.0 Å for Se and 0.2 Å for Ti", "note": "The lattice lengths are the unstrained crystal's, and the bare levels the strained film's.", "bare_work_function_eV": 4.03}, "fit": "4 cells of Ti₉Se₂(010) on 7 of La₂O₃(0001), with [001] along [1-100], in 93.3 Å² and 193 atoms; the film is strained by +1.0% and −2.0% in the plane and +0.8% along its normal", "values": {"electron_barrier_eV": 1.15, "hole_barrier_eV": 4.13, "work_of_separation_J_per_m2": 1.55, "shortest_distance_across_A": 1.96, "interface_dipole_eV": 1.79}, "standard_errors": {}, "definitions": {"electron_barrier_eV": "The substrate's conduction edge less the Fermi level.", "hole_barrier_eV": "The Fermi level less the substrate's valence edge.", "work_of_separation_J_per_m2": "The energy to part the interface into two relaxed slabs, with the film still strained.", "shortest_distance_across_A": "The shortest distance between an atom of the substrate and one of the film.", "interface_dipole_eV": "How far joining raises the film's levels against the substrate's, from where a common vacuum level puts them."}, "search": ["the learned potential PET-MAD, with D3's dispersion, relaxed 32 placings, and has a work of separation of 1.90 J/m² for this one", "La₂O₃ ends, before relaxing and in one cell of its face, in O, La at 0.7 Å, O at 2.1 Å", "Ti₉Se₂ ends, before relaxing and in one cell of its face, in TiSe, Ti at 1.1 Å, Ti at 2.0 Å, Ti at 2.4 Å"], "other_endings": [], "bonding": "shortest distance across 1.96 Å (Ti–O, the film's atom first); contacts within 1.17 times their covalent radii and 0.7 Å of both atoms' shortest: Ti–O 8.6 per nm² at 1.96–2.15 Å, Se–La 6.4 per nm² at 2.95–3.62 Å, Ti–La 1.1 per nm² at 3.52 Å", "structure": {"cell_A": [[0.0, 6.797, 0.0], [-13.734, -3.398, 0.0], [0.0, 0.0, 46.08]], "symbols": "O La O La O O La O La O O La O La O O La O La O O La O La O O La O La O O La O La O O La O La O O La O La O O La O La O O La O La O O La O La O O La O La O O La O La O O La O La O O La O La O O La O La O O La O La O O La O La O O La O La O O La O La O Ti Se Ti Ti Ti Ti Ti Ti Ti Se Ti Ti Se Ti Ti Ti Ti Ti Ti Ti Se Ti Ti Se Ti Ti Ti Ti Ti Ti Ti Se Ti Ti Se Ti Ti Ti Ti Ti Ti Ti Se Ti Ti Se Ti Ti Ti Ti Ti Ti Ti Se Ti Ti Se Ti Ti Ti Ti Ti Ti Ti Se Ti Ti Se Ti Ti Ti Ti Ti Ti Ti Se Ti Ti Se Ti Ti Ti Ti Ti Ti Ti Se Ti", "substrate_atoms": 105, "positions_from_the_learned_potential_A": [[-11.77, 2.26, 6.88], [-9.81, 1.13, 7.51], [-11.77, 0.01, 9.04], [-11.78, 2.26, 10.54], [-9.81, 1.13, 11.21], [-11.77, 2.27, 12.98], [-9.81, 1.13, 13.63], [-11.77, 0.0, 15.13], [-11.77, 2.27, 16.62], [-9.81, 1.13, 17.27], [-11.75, 2.23, 19.06], [-9.77, 1.13, 19.71], [-11.4, -0.05, 21.49], [-11.71, 2.26, 22.65], [-10.95, 0.88, 24.78], [-7.85, 2.26, 6.88], [-5.89, 1.13, 7.51], [-7.85, 0.01, 9.04], [-7.85, 2.26, 10.54], [-5.88, 1.13, 11.21], [-7.85, 2.27, 12.98], [-5.89, 1.13, 13.63], [-7.85, 0.0, 15.13], [-7.85, 2.27, 16.62], [-5.89, 1.13, 17.27], [-7.82, 2.34, 19.13], [-5.86, 1.12, 19.68], [-7.76, 0.45, 21.32], [-7.56, 2.39, 22.6], [-5.71, 1.13, 23.47], [-9.81, -1.14, 6.88], [-7.85, 4.53, 7.51], [-9.81, 3.4, 9.04], [-9.81, -1.13, 10.54], [-7.85, 4.53, 11.21], [-9.81, -1.13, 12.98], [-7.85, 4.53, 13.63], [-9.81, 3.4, 15.13], [-9.81, -1.13, 16.62], [-7.85, 4.53, 17.27], [-9.81, -1.13, 19.08], [-7.89, 4.57, 19.71], [-10.09, 3.35, 21.33], [-9.92, -1.29, 22.91], [-7.89, 4.62, 22.27], [-3.93, 2.26, 6.88], [-1.96, 1.13, 7.51], [-3.92, 0.01, 9.04], [-3.93, 2.26, 10.54], [-1.96, 1.13, 11.21], [-3.92, 2.27, 12.98], [-1.96, 1.13, 13.63], [-3.92, 0.0, 15.13], [-3.92, 2.27, 16.62], [-1.96, 1.13, 17.27], [-3.9, 2.23, 19.09], [-2.06, 1.06, 19.76], [-4.08, -0.31, 21.22], [-3.79, 2.48, 22.98], [-2.01, 1.17, 22.36], [-5.89, -1.14, 6.88], [-3.93, 4.53, 7.51], [-5.88, 3.4, 9.04], [-5.89, -1.13, 10.54], [-3.92, 4.53, 11.21], [-5.89, -1.13, 12.98], [-3.92, 4.53, 13.63], [-5.89, 3.4, 15.13], [-5.89, -1.13, 16.62], [-3.92, 4.53, 17.27], [-5.94, -1.15, 19.12], [-3.92, 4.52, 19.72], [-5.53, 3.29, 21.51], [-5.88, -1.03, 22.58], [-4.22, 4.94, 24.3], [-0.0, 2.26, 6.88], [-11.78, -2.27, 7.51], [-13.73, -3.39, 9.04], [-0.0, 2.26, 10.54], [-11.77, -2.26, 11.21], [-0.0, 2.27, 12.98], [-11.77, -2.27, 13.63], [0.0, 0.0, 15.13], [-0.0, 2.27, 16.62], [-11.77, -2.27, 17.27], [-0.02, 2.27, 19.55], [-11.72, -2.33, 19.69], [-13.56, 3.12, 21.29], [-0.02, 2.33, 22.35], [-12.1, -2.26, 23.51], [-1.96, 5.66, 6.88], [-0.0, 4.53, 7.51], [-1.96, 3.4, 9.04], [-1.96, 5.66, 10.54], [-13.73, 1.13, 11.21], [-1.96, 5.66, 12.98], [-0.0, 4.53, 13.63], [-1.96, 3.4, 15.13], [-1.96, 5.66, 16.62], [-0.0, 4.53, 17.27], [-1.97, 5.68, 19.05], [-0.03, 4.63, 19.67], [-2.09, 3.82, 21.46], [-1.88, 5.72, 22.77], [-13.54, 1.0, 23.37], [-9.26, 4.34, 39.09], [-4.39, -0.76, 39.2], [-7.07, -0.75, 38.34], [-5.0, 4.34, 37.35], [-9.59, -0.75, 37.03], [-7.63, 4.35, 36.25], [-5.73, -0.75, 35.27], [-10.35, -2.45, 34.97], [-8.3, -0.76, 34.03], [-10.94, -0.75, 33.15], [-6.1, 4.36, 32.94], [-9.54, 4.36, 31.71], [-7.5, -0.75, 31.51], [-4.86, -0.76, 30.62], [-6.92, 4.37, 29.68], [-9.17, -0.81, 29.4], [-11.11, -2.45, 28.28], [-6.15, -0.71, 27.52], [-8.46, 4.43, 27.27], [-10.59, -0.54, 26.2], [-7.81, -0.73, 25.34], [-5.61, 4.24, 25.54], [-2.39, 4.34, 39.09], [-11.26, 2.64, 39.2], [-0.21, 6.04, 38.34], [-11.86, 0.94, 37.35], [-2.73, 6.04, 37.03], [-0.77, 4.35, 36.25], [-12.6, 2.64, 35.27], [-3.49, 4.34, 34.97], [-1.43, 6.03, 34.03], [-4.07, -0.75, 33.15], [-12.97, 0.96, 32.94], [-2.67, 4.36, 31.71], [-0.64, 6.04, 31.51], [-11.73, 2.64, 30.62], [-0.03, 4.34, 29.69], [-2.27, 6.0, 29.43], [-4.21, 4.42, 28.3], [-13.0, 2.54, 27.62], [-1.58, 4.36, 27.29], [-3.66, -0.72, 26.06], [-0.98, 6.15, 25.57], [-12.89, 0.95, 25.27], [-9.26, 0.94, 39.09], [-4.39, 2.64, 39.2], [-7.07, 2.64, 38.34], [-5.0, 0.94, 37.35], [-9.59, 2.64, 37.03], [-7.63, 0.95, 36.25], [-5.73, 2.64, 35.27], [-10.35, 0.95, 34.97], [-8.3, 2.64, 34.03], [-10.94, 2.65, 33.15], [-6.1, 0.96, 32.94], [-9.54, 0.96, 31.71], [-7.5, 2.64, 31.51], [-4.86, 2.64, 30.62], [-6.93, 0.93, 29.7], [-9.15, 2.72, 29.37], [-11.01, 0.93, 28.49], [-6.2, 2.64, 27.75], [-8.41, 0.92, 27.33], [-10.53, 2.43, 26.08], [-7.88, 2.71, 25.54], [-5.82, 1.16, 25.4], [-2.39, 0.94, 39.09], [-11.26, -0.76, 39.2], [-0.21, 2.64, 38.34], [-11.86, -2.46, 37.35], [-2.73, 2.64, 37.03], [-0.77, 0.95, 36.25], [-12.6, -0.75, 35.27], [-3.49, 0.95, 34.97], [-1.43, 2.64, 34.03], [-4.07, 2.65, 33.15], [-12.97, -2.44, 32.94], [-2.67, 0.96, 31.71], [-0.64, 2.64, 31.51], [-11.73, -0.76, 30.62], [-0.03, 0.95, 29.68], [-2.31, 2.68, 29.38], [-4.19, 0.85, 28.52], [-13.06, -0.68, 27.54], [-1.54, 0.95, 27.4], [-3.67, 2.45, 26.47], [-1.17, 2.6, 25.43], [-12.47, -2.5, 25.38]], "relaxed_positions_A": [[-11.77, 2.26, 6.88], [-9.81, 1.13, 7.51], [-11.77, 0.01, 9.04], [-11.78, 2.26, 10.54], [-9.81, 1.13, 11.21], [-11.77, 2.27, 12.98], [-9.81, 1.13, 13.63], [-11.77, 0.0, 15.13], [-11.77, 2.27, 16.62], [-9.81, 1.13, 17.27], [-11.76, 2.23, 19.0], [-9.78, 1.13, 19.75], [-11.43, -0.05, 21.44], [-11.72, 2.29, 22.69], [-10.9, 0.78, 24.74], [-7.85, 2.26, 6.88], [-5.89, 1.13, 7.51], [-7.85, 0.01, 9.04], [-7.85, 2.26, 10.54], [-5.88, 1.13, 11.21], [-7.85, 2.27, 12.98], [-5.89, 1.13, 13.63], [-7.85, 0.0, 15.13], [-7.85, 2.27, 16.62], [-5.89, 1.13, 17.27], [-7.81, 2.34, 19.08], [-5.86, 1.12, 19.72], [-7.78, 0.43, 21.27], [-7.63, 2.39, 22.62], [-5.73, 1.1, 23.45], [-9.81, -1.14, 6.88], [-7.85, 4.53, 7.51], [-9.81, 3.4, 9.04], [-9.81, -1.13, 10.54], [-7.85, 4.53, 11.21], [-9.81, -1.13, 12.98], [-7.85, 4.53, 13.63], [-9.81, 3.4, 15.13], [-9.81, -1.13, 16.62], [-7.85, 4.53, 17.27], [-9.8, -1.15, 19.06], [-7.9, 4.56, 19.75], [-10.06, 3.21, 21.23], [-9.94, -1.22, 23.02], [-7.96, 4.63, 22.27], [-3.93, 2.26, 6.88], [-1.96, 1.13, 7.51], [-3.92, 0.01, 9.04], [-3.93, 2.26, 10.54], [-1.96, 1.13, 11.21], [-3.92, 2.27, 12.98], [-1.96, 1.13, 13.63], [-3.92, 0.0, 15.13], [-3.92, 2.27, 16.62], [-1.96, 1.13, 17.27], [-3.88, 2.22, 19.07], [-2.03, 1.07, 19.81], [-4.09, -0.3, 21.18], [-3.86, 2.46, 22.96], [-2.02, 1.13, 22.41], [-5.89, -1.14, 6.88], [-3.93, 4.53, 7.51], [-5.88, 3.4, 9.04], [-5.89, -1.13, 10.54], [-3.92, 4.53, 11.21], [-5.89, -1.13, 12.98], [-3.92, 4.53, 13.63], [-5.89, 3.4, 15.13], [-5.89, -1.13, 16.62], [-3.92, 4.53, 17.27], [-5.96, -1.15, 19.09], [-3.92, 4.52, 19.75], [-5.57, 3.3, 21.42], [-5.93, -1.06, 22.61], [-4.15, 5.0, 24.28], [-0.0, 2.26, 6.88], [-11.78, -2.27, 7.51], [-13.73, -3.39, 9.04], [-0.0, 2.26, 10.54], [-11.77, -2.26, 11.21], [0.0, 2.27, 12.98], [-11.77, -2.27, 13.63], [0.0, 0.0, 15.13], [0.0, 2.27, 16.62], [-11.77, -2.27, 17.27], [-0.03, 2.29, 19.35], [-11.74, -2.33, 19.72], [-13.5, 3.24, 21.18], [-0.04, 2.33, 22.44], [-12.1, -2.19, 23.54], [-1.96, 5.66, 6.88], [-0.0, 4.53, 7.51], [-1.96, 3.4, 9.04], [-1.96, 5.66, 10.54], [-13.73, 1.13, 11.21], [-1.96, 5.66, 12.98], [0.0, 4.53, 13.63], [-1.96, 3.4, 15.13], [-1.96, 5.66, 16.62], [0.0, 4.53, 17.27], [-1.95, 5.69, 19.03], [-0.01, 4.63, 19.71], [-2.08, 3.82, 21.41], [-1.99, 5.68, 22.86], [-13.56, 1.06, 23.32], [-9.3, 4.35, 39.1], [-4.44, -0.75, 39.21], [-7.12, -0.75, 38.36], [-5.04, 4.34, 37.37], [-9.64, -0.75, 37.04], [-7.68, 4.35, 36.27], [-5.77, -0.75, 35.28], [-10.4, -2.45, 34.98], [-8.34, -0.76, 34.05], [-10.98, -0.75, 33.16], [-6.14, 4.36, 32.96], [-9.58, 4.36, 31.72], [-7.55, -0.75, 31.52], [-4.9, -0.75, 30.64], [-6.95, 4.38, 29.66], [-9.19, -0.81, 29.39], [-11.12, -2.39, 28.32], [-6.17, -0.71, 27.53], [-8.48, 4.43, 27.24], [-10.56, -0.52, 26.23], [-7.75, -0.71, 25.29], [-5.59, 4.23, 25.53], [-2.43, 4.35, 39.1], [-11.3, 2.65, 39.21], [-0.25, 6.05, 38.36], [-11.9, 0.95, 37.37], [-2.77, 6.05, 37.04], [-0.81, 4.35, 36.27], [-12.64, 2.65, 35.28], [-3.53, 4.35, 34.98], [-1.47, 6.04, 34.05], [-4.11, -0.75, 33.16], [-13.01, 0.96, 32.96], [-2.71, 4.36, 31.72], [-0.68, 6.05, 31.52], [-11.77, 2.65, 30.64], [-0.04, 4.33, 29.68], [-2.24, 6.03, 29.42], [-4.18, 4.53, 28.33], [-12.93, 2.58, 27.73], [-1.58, 4.38, 27.28], [-3.67, -0.7, 26.06], [-0.89, 6.19, 25.57], [-12.83, 0.98, 25.3], [-9.3, 0.95, 39.1], [-4.44, 2.65, 39.21], [-7.12, 2.65, 38.36], [-5.04, 0.95, 37.37], [-9.64, 2.65, 37.04], [-7.68, 0.95, 36.27], [-5.77, 2.65, 35.28], [-10.4, 0.95, 34.98], [-8.34, 2.64, 34.05], [-10.98, 2.65, 33.16], [-6.14, 0.96, 32.96], [-9.58, 0.96, 31.72], [-7.55, 2.65, 31.52], [-4.9, 2.65, 30.64], [-6.95, 0.94, 29.68], [-9.21, 2.72, 29.33], [-11.04, 0.88, 28.5], [-6.12, 2.66, 27.81], [-8.43, 0.94, 27.33], [-10.48, 2.42, 26.05], [-7.81, 2.71, 25.55], [-5.76, 1.16, 25.41], [-2.43, 0.95, 39.1], [-11.3, -0.75, 39.21], [-0.25, 2.65, 38.36], [-11.9, -2.45, 37.37], [-2.77, 2.65, 37.04], [-0.81, 0.95, 36.27], [-12.64, -0.75, 35.28], [-3.53, 0.95, 34.98], [-1.47, 2.64, 34.05], [-4.11, 2.65, 33.16], [-13.01, -2.43, 32.96], [-2.71, 0.96, 31.72], [-0.68, 2.65, 31.52], [-11.77, -0.75, 30.64], [-0.05, 0.97, 29.67], [-2.39, 2.7, 29.3], [-4.19, 0.79, 28.49], [-13.05, -0.69, 27.5], [-1.56, 0.98, 27.36], [-3.64, 2.52, 26.47], [-1.16, 2.67, 25.37], [-12.37, -2.57, 25.44]], "largest_force_eV_per_A": 0.047}, "notes_on_the_results": {"warnings": ["The joined cell has rearranged, moving an atom of O in La₂O₃ by 1.8 Å, and another search could end elsewhere."]}, "run_times": ["structure search with the learned potential PET-MAD and D3 (193 atoms): 407 s on 16 vCPUs (AMD EPYC).", "r²SCAN+rVV10 potentials and edges of a bulk crystal in our DFT code (5 atoms): 6 s on 16 vCPUs (AMD EPYC).", "HSE06 band edges of a bulk crystal in our DFT code (5 atoms): 7 s on 16 vCPUs (AMD EPYC).", "r²SCAN+rVV10 relaxation of a slab in our DFT code, 3 runs (88 to 193 atoms): 54 to 2,200 s each on 16 vCPUs (AMD EPYC, Intel Xeon).", "r²SCAN+rVV10 single point of a slab in our DFT code (193 atoms): 352 s on 60 vCPUs (AMD EPYC).", "r²SCAN+rVV10 single point of a slab in our DFT code, 2 runs (88 to 105 atoms): 66 to 208 s each on 16 vCPUs (AMD EPYC, Intel Xeon)."]}